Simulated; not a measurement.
{"property": "cleavage with guests", "host": "Cu", "host_structure": "fcc", "plane": "(1 0 0)", "guest": "Ge on Cu sites", "coverage": "3.92 per nm², which is 1 in 4 of the plane's own cells", "series": ["The cleavage of fcc Cu on (1 0 0), with guests on Cu sites, 1 in 4 cells", "The cleavage of fcc Cu on (1 0 0), with Ge on Cu sites"], "definition": "The guests lie in an ordered sheet at the cut. The work of separation is the energy to part the crystal at a cut, per unit area, and so is the sum of the two new faces' energies. The rigid one moves the two sides apart with no atom relaxed, and the traction is its slope with the opening. The relaxed work's change for each guest is the guest's energy on the new face less that in the crystal, which is the segregation energy in Rice and Wang's theory of embrittlement. A negative one weakens the crystal. The number of guests is fixed, as in a fast fracture, and every cell is neutral. The relaxed work takes them from their lowest form in the crystal to their lowest on a face, and the rigid one parts the crystal as it has relaxed around them. The rigid values are those of one cut. The cut one layer further along, or one that leaves the guests on the other half, can be weaker. Other defects of the same atoms in the crystal, such as an interstitial guest beside a vacancy, weren't searched, and may be lower. The z axis is the plane's normal, so a slab's upper face is (1 0 0).", "method": "r²SCAN in VASP 6.6.1 (a patched build), on 32 sites that are 14.3 Å thick, in a cell of 5.05 × 5.05 Å, with about 12.5 Å of vacuum once they're apart. The learned potential PET-MAD ranked the plane's cuts, of which r²SCAN's lowest was taken, and searched the clean faces for a reconstruction in this cell. It then relaxed the guest from the faces' outermost Cu sites, and from each sort of Cu site in the crystal, in 22 relaxations. r²SCAN relaxed the lowest forms, and every value and structure here is DFT's. In the crystal the plane's lattice and the cell's lean were held, and its height relaxed on the coarser mesh, so the traction at no opening isn't quite zero. The guest was given no moment of its own in its relaxations. Proposed forms in which a layer peels off, or a whole dense plane of a clean face slides onto other sites, were left out, since in a metastable crystal they begin another phase. The slab's middle, with 8 of its atoms, was held as in the crystal. The rest was relaxed on 36 k-points, and the energy is on 121 k-points, with Methfessel–Paxton smearing of 0.3 eV and, where its faces differ, a dipole correction. A relaxation had that only if the slab has a gap and its two vacuum levels differ by over 1 eV. The closed cell has the same points in the plane, and its cut was opened by lengthening its third vector, with fewer points along that as it opens, which can move the curve's tail by up to 3% of the work. All values are from plane waves to 600 eV and the PAW datasets Cu_GW and Ge_d_GW. Stresses were corrected for the basis's Pulay stress. The clean cells were run without spin. PBEsol, RPBE and r²SCAN+rVV10 repeated the key energies, and the traction at r²SCAN's peak, as single points on its structures, strained to their own lattices, but for r²SCAN+rVV10, which is on r²SCAN's. The other functionals had the starting moments of r²SCAN's magnetic states, and tried no others. Bader's charges are from critic2. Neighbours are listed out to 3.08 Å, or to 1.22 times the nearest one's distance if that is more, and gaps are those on the k-mesh. There is no spin–orbit coupling, zero-point motion or temperature.", "known_errors": "On the cases calculated so far, the main method missed its check against published measurements, most of them taken from abstracts or at second hand: against solutes' measured enthalpies of segregation to elements' surfaces, the sign was right in 63 of 69. The size was off by 85% (0.33 eV) at the median of 30, and typically 1.7 times the measured one, and the order was right in 87% of the pairs whose measurements differ by over 30%. In a few tests, a finer k-mesh, a thicker slab or single points in a second code, our DFT code, moved a guest's change in the relaxed work by about 0.01 eV, or under 1% of its cell's work. A harder search of 9 random cases moved none by over 0.01 eV. Those forms are included, but a face, or a guest on a site, may have a lower one too. The changes in the rigid work and the traction depend far more on the guest's form, and on how it lies to the cut: with N in AlN, two equally low forms give the first as 0.0 and −1.0 eV. ", "change_in_the_relaxed_work_eV_per_guest": {"r2SCAN": -0.77, "PBEsol": -0.71, "RPBE": -0.59, "r2SCAN+rVV10": -0.81}, "agreement_on_that_change": "The methods agree on the sign. They span 0.22 eV, or 31% of their mean size.", "change_in_the_relaxed_work_percent": {"r2SCAN": -13.8, "PBEsol": -12.3, "RPBE": -14.0, "r2SCAN+rVV10": -12.4}, "change_in_the_rigid_work_eV_per_guest": {"r2SCAN": -0.71, "PBEsol": -0.65, "RPBE": -0.54, "r2SCAN+rVV10": -0.72}, "change_in_the_peak_traction_percent": {"r2SCAN": -11.8, "PBEsol": -10.6, "RPBE": -10.8, "r2SCAN+rVV10": -11.0}, "agreement_on_the_traction's_change": "The methods agree on the sign. They span 1.2 percentage points, or 11% of their mean size.", "relaxed_work_of_separation_J_per_m2": {"with_guests": {"r2SCAN": 3.0, "PBEsol": 3.2, "RPBE": 2.14, "r2SCAN+rVV10": 3.57}, "clean": {"r2SCAN": 3.48, "PBEsol": 3.64, "RPBE": 2.49, "r2SCAN+rVV10": 4.07}}, "peak_traction_GPa": {"with_guests": {"r2SCAN": 20.8, "PBEsol": 22.3, "RPBE": 16.3, "r2SCAN+rVV10": 22.5}, "clean": {"r2SCAN": 23.5, "PBEsol": 24.9, "RPBE": 18.2, "r2SCAN+rVV10": 25.2}}, "cut": {"bonds_broken_in_the_cell": "16 Cu–Cu of 2.53 Å", "outermost_atoms": "4 Cu on both faces", "gap_between_its_atomic_planes_ang": 1.79}, "perfect_crystal_r2SCAN": {"space_group": "Fm-3m (225)", "conventional_cell_to_which_the_indices_refer": {"a_ang": 3.573}, "atoms": [{"element": "Cu", "neighbours_ang": "12 Cu at 2.527", "bader_charge_e": 0.0}]}, "guest_in_the_crystal_r2SCAN": {"distance_from_the_cut's_middle_ang": 0.93, "neighbours_ang": "4 Cu at 2.527, 8 Cu at 2.581", "bader_charge_e": -0.01, "expansion_along_the_normal_on_the_coarser_mesh_ang": 0.2, "that_on_the_finer_mesh_estimated_from_its_remaining_stress_ang": 0.15, "starts_on_the_coarser_mesh": [{"start": "one of the search's", "ended": "as the one given"}], "structure": {"cell_ang": [[5.053, 0.0, 0.0], [0.0, 5.053, 0.0], [0.0, 0.0, 14.492]], "atoms_ang": ["Cu 1.270 1.270 0.948", "Cu 2.527 2.527 2.748", "Cu 3.788 3.788 4.550", "Cu 5.053 5.053 6.340", "Cu 6.319 6.319 8.131", "Cu 7.580 7.580 9.933", "Cu 8.837 8.837 11.732", "Cu 1.270 3.784 0.948", "Cu 2.527 5.053 2.752", "Cu 3.788 6.319 4.550", "Cu 5.053 7.580 6.340", "Cu 6.319 8.842 8.131", "Cu 7.580 10.107 9.928", "Cu 8.837 11.377 11.732", "Cu 10.107 12.634 13.586", "Cu 3.784 1.270 0.948", "Cu 5.053 2.527 2.752", "Cu 6.319 3.788 4.550", "Cu 7.580 5.053 6.340", "Cu 8.842 6.319 8.131", "Cu 10.107 7.580 9.928", "Cu 11.377 8.837 11.732", "Cu 12.634 10.107 13.586", "Cu 3.784 3.784 0.948", "Cu 5.053 5.053 2.769", "Cu 6.319 6.319 4.550", "Cu 7.580 7.580 6.340", "Cu 8.842 8.842 8.131", "Cu 10.107 10.107 9.911", "Cu 11.377 11.377 11.732", "Cu 12.634 12.634 13.586", "Ge 10.107 10.107 13.586"]}}, "guest_on_a_face_r2SCAN": {"face": "upper", "height_over_the_host's_outermost_atom_ang": 0.11, "neighbours_ang": "4 Cu at 2.529, 4 Cu at 2.606", "bader_charge_e": -0.08, "work_function_eV": 4.53, "starts_on_the_coarser_mesh": [{"start": "one of the search's", "ended": "as the one given"}], "structure": {"cell_ang": [[5.053, 0.0, 0.0], [0.0, 5.053, 0.0], [0.0, 0.0, 25.0]], "atoms_ang": ["Cu 1.266 1.266 6.296", "Cu 2.527 2.527 8.026", "Cu 3.789 3.789 9.820", "Cu 5.053 5.053 11.610", "Cu 6.317 6.317 13.397", "Cu 7.580 7.580 15.186", "Cu 8.846 8.847 16.971", "Cu 1.266 3.788 6.296", "Cu 2.527 5.053 8.024", "Cu 3.789 6.318 9.820", "Cu 5.053 7.580 11.610", "Cu 6.317 8.843 13.397", "Cu 7.580 10.107 15.180", "Cu 8.846 11.367 16.971", "Cu 10.107 12.633 18.760", "Cu 3.787 1.266 6.296", "Cu 5.053 2.527 8.024", "Cu 6.318 3.789 9.820", "Cu 7.580 5.053 11.610", "Cu 8.843 6.317 13.397", "Cu 10.107 7.580 15.180", "Cu 11.367 8.847 16.971", "Cu 12.633 10.107 18.760", "Cu 3.787 3.788 6.296", "Cu 5.053 5.053 8.027", "Cu 6.318 6.318 9.820", "Cu 7.580 7.580 11.610", "Cu 8.843 8.843 13.397", "Cu 10.107 10.107 15.186", "Cu 11.367 11.367 16.971", "Cu 12.633 12.633 18.700", "Ge 10.107 10.107 18.872"]}}, "clean_slab_r2SCAN": {"work_function_eV": 4.56, "largest_move_from_the_crystal's_sites_ang": 0.03}, "rigid_opening_with_guests_r2SCAN": {"columns": ["opening_ang", "energy_J_per_m2", "traction_GPa"], "rows": ["0 | 0.0 | 1.87", "0.25 | 0.263 | 16.6", "0.45 | 0.644 | 20.5", "0.53 | 0.81 | 20.8", "0.65 | 1.058 | 20.3", "0.9 | 1.537 | 17.6", "1.4 | 2.237 | 10.6", "2.2 | 2.78 | 4.07", "apart | 3.069 | –"]}, "rigid_opening_clean_r2SCAN": {"columns": ["opening_ang", "energy_J_per_m2", "traction_GPa"], "rows": ["0 | 0.0 | 0.1", "0.25 | 0.249 | 17.7", "0.45 | 0.664 | 22.7", "0.58 | 0.967 | 23.5", "0.65 | 1.13 | 23.3", "0.9 | 1.684 | 20.7", "1.4 | 2.515 | 12.8", "2.2 | 3.167 | 4.8", "apart | 3.513 | –"]}, "run_times": ["r²SCAN relaxation of the crystal, in VASP (1 atoms): 227 s on 16 vCPUs (AMD EPYC).", "a search of cuts and their faces on the learned potential PET-MAD (8 atoms): 60 s on 16 vCPUs (AMD EPYC).", "r²SCAN relaxation of a slab, in VASP (8 atoms): 139 s on 16 vCPUs (AMD EPYC).", "r²SCAN relaxation of a slab, from a shake, in VASP (8 atoms): 301 s on 16 vCPUs (AMD EPYC).", "a search of faces in a wider cell on the learned potential PET-MAD (32 atoms): 388 s on 16 vCPUs (AMD EPYC).", "r²SCAN relaxation of a slab, in VASP, 2 runs (32 atoms): 767 to 1,264 s each on 32 vCPUs (AMD EPYC, Intel Xeon).", "r²SCAN relaxation of a slab, from a shake, in VASP (32 atoms): 2,096 s on 32 vCPUs (AMD EPYC).", "a search of a guest's sites on the learned potential PET-MAD (32 atoms): 74 s on 16 vCPUs (Intel Xeon).", "r²SCAN single point of the closed cell, in VASP, 3 runs (32 atoms): 626 to 689 s each on 32 vCPUs (AMD EPYC).", "r²SCAN single point of a slab, in VASP, 4 runs (32 atoms): 613 to 1,049 s each on 32 vCPUs (AMD EPYC, Intel Xeon).", "r²SCAN single point of a partly opened cut, in VASP, 14 runs (32 atoms): 380 to 800 s each on 32 vCPUs (AMD EPYC, Intel Xeon).", "PBEsol relaxation of the crystal, in VASP (1 atoms): 38 s on 16 vCPUs (AMD EPYC).", "PBEsol single point of the closed cell, in VASP, 2 runs (32 atoms): 378 to 482 s each on 32 vCPUs (AMD EPYC, Intel Xeon).", "PBEsol single point of a slab, in VASP, 4 runs (32 atoms): 432 to 767 s each on 32 vCPUs (AMD EPYC, Intel Xeon).", "PBEsol single point of a partly opened cut, in VASP, 2 runs (32 atoms): 432 to 550 s each on 32 vCPUs (AMD EPYC).", "RPBE relaxation of the crystal, in VASP (1 atoms): 43 s on 16 vCPUs (AMD EPYC).", "RPBE single point of the closed cell, in VASP, 2 runs (32 atoms): 410 to 743 s each on 32 vCPUs (AMD EPYC).", "RPBE single point of a slab, in VASP, 4 runs (32 atoms): 596 to 786 s each on 32 vCPUs (AMD EPYC).", "RPBE single point of a partly opened cut, in VASP, 2 runs (32 atoms): 307 to 384 s each on 32 vCPUs (AMD EPYC, Intel Xeon).", "r²SCAN+rVV10 single point of the closed cell, in VASP, 2 runs (32 atoms): 738 to 829 s each on 32 vCPUs (AMD EPYC).", "r²SCAN+rVV10 single point of a slab, in VASP, 4 runs (32 atoms): 829 to 994 s each on 32 vCPUs (AMD EPYC, Intel Xeon).", "r²SCAN+rVV10 single point of a partly opened cut, in VASP, 2 runs (32 atoms): 503 to 972 s each on 32 vCPUs (AMD EPYC, Intel Xeon).", "r²SCAN relaxation of the crystal with its guest, in VASP (32 atoms): 660 s on 32 vCPUs (AMD EPYC)."]}